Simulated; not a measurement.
{"formula": "CsPO2Cl2", "space_group": "Pnma", "property": "orbital make-up of the electronic states", "method": {"name": "r²SCAN, with Löwdin's projections of the states", "program": "our DFT code", "known_error": "In our tests on 61 crystals, our DFT code and VASP agreed within 0.05 eV on a centre and 1 point on a share nine times in ten, but another choice of orbitals often changes a share by 10 to 60% of itself, and typically moves a centre by 0.1 eV, or by 0.3 for an early metal's d and 0.7 for a metal's p."}, "notes": ["Our DFT code projects the states on free atoms' orbitals, made orthogonal by Löwdin's method, and our own script averages over energy, so counts and shares are approximate.", "A shell's centre is the mean energy of the middle 80% of its filled states, over all its element's atoms, and its marks are the means around their 10% and 90% points. Its count includes its share of the bonds, so a formally empty shell has one too.", "What a shell has below the lowest energy that is counted, as in the 2s bands of N, O and F, is left out, so its count can be short.", "Energies are from the valence-band top, and states are counted down to −12 eV, or −17 for Cs 5p. A shell may have gaps between its marks, so its centre is a mean and needn't be a level. Weight in a distant band can pull a mark far out, and the centre too.", "The shares of the highest filled and the lowest empty state are means over any states that are degenerate with them. Those within 0.3 eV can differ, since a flatter band nearby can outweigh that state.", "The empty d shell of Cs isn't projected on, so the other atoms' shares take in part of that weight.", "These states are calculated without spin–orbit coupling, which would split Cs 5p.", "The remaining notes are on the crystal's structure and ground state.", "The gap in r²SCAN is typically 20 to 30% too narrow, by our tests."], "caution": "Some of these results are doubtful; see the notes after them.", "values": {"filled_shells": {"Cs 5p": {"electrons_per_atom": 6.0, "centre_eV": -5.5, "lower_mark_eV": -5.6, "upper_mark_eV": -4.8}, "P 3p": {"electrons_per_atom": 1.3, "centre_eV": -4.25, "lower_mark_eV": -5.9, "upper_mark_eV": -2.5}, "O 2p": {"electrons_per_atom": 5.0, "centre_eV": -1.67, "lower_mark_eV": -4.5, "upper_mark_eV": -0.1}, "Cl 3p": {"electrons_per_atom": 5.3, "centre_eV": -1.86, "lower_mark_eV": -5.2, "upper_mark_eV": -0.4}}, "shares_within_0.3_eV_of_the_valence_band_top_percent": {"O 2p": 70, "Cl 3p": 28, "the rest": 2}, "shares_within_0.3_eV_of_the_conduction_band_bottom_percent": {"Cl 3p": 27, "O 2p": 9, "P 3p": 6, "the rest": 59}, "shares_of_the_highest_filled_state_percent": {"O 2p": 70, "Cl 3p": 28, "P 3p": 1, "the rest": 1}, "shares_of_the_lowest_empty_state_percent": {"Cl 3p": 23, "O 2p": 7, "P 3p": 4, "the rest": 66}}, "structure": {"cell": {"a": 9.937, "b": 6.622, "c": 8.695}, "sites": [["Cs", "4c", 0.1309, 0.25, 0.1695], ["P", "4c", 0.1026, 0.25, 0.7208], ["O", "8d", 0.1056, 0.0534, 0.8013], ["Cl", "4c", 0.2559, 0.25, 0.5594], ["Cl", "4c", 0.4384, 0.25, 0.9263]], "relaxed_in": "r²SCAN", "starting_structure": "a guess, made by putting other elements into another crystal's structure, and relaxing or resizing it with learned potentials"}, "ground_state": {"method": "r²SCAN", "program": "our DFT code", "energy_above_hull_meV_per_atom": 0, "magnetic_order": "none"}, "notes_on_the_results": {"notes": ["The highest energy at which Cs 5p holds most of the states is −5.30 eV, and the next band begins 0.50 eV above that.", "The rest of the states lies in shells that aren't named, such as most elements' outer s, or in no orbital, as between the atoms. At the conduction-band bottom it is so large that the named shells are a poor description. Most metals' empty p shells aren't projected on, so their neighbours' counts and shares take in part of that weight."]}, "run_times": {"this_property": ["Our DFT code, r²SCAN single point with density of states (24 atoms, 36 k-points, 378-point k-mesh for the density of states): 63 s on 16 vCPUs (Intel Xeon)."]}}